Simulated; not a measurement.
{"material": "P6₃/mmc Nb₄AlC₃(0001) on P4/mmm K₂PdCl₄(100)", "family": "metals on semiconductors and insulators", "design": {"substrate": "K2PdCl4", "film": "Nb4AlC3", "fit": 1}, "method": "Our DFT code. r²SCAN+rVV10 with PAW at 480 eV and a dipole correction, on two stoichiometric slabs that meet at one interface, in vacuum. A metal's slab is about 12 Å thick, and another's about 18 to 22 Å, or less in the densest crystals. The learned potential PET-MAD, with D3, thins the strained film, relaxes each slab's far face, and searches the placings of a few stored endings. It moves a magnetic metal, and some other magnets, only as a whole, and those thin as a usual metal does. For up to three pairs of endings, DFT then relaxes up to 6 Å on each side of the interface, with the rest of the film rigid, and the same atoms of each slab alone. The values are those of the pair with the highest work of separation less the cost of its two cuts, which is the potential's less what the bare slabs gain in DFT. Band edges are the unstrained bulk crystals' in HSE06, plus spin–orbit shifts from r²SCAN in VASP where an element is as heavy as Cu (in a magnet, only with Se, Br, Te or I). They are lined up by the atoms' potentials in each slab's middle, and followed to the interface along any field there. Where a metal's carriers enter r²SCAN's own bands, they are read just behind the relaxed atoms. The crystals were relaxed once beforehand in VASP's r²SCAN+rVV10, and PET-MAD ranked their faces.", "check_against_measurements": {"summary": "The barriers were compared with published measurements on 249 pairs, whatever face was measured and with a pair's two barriers related by its measured gap, and were 0.45 eV off for electrons and 0.53 for holes (root mean square), with the largest misses on wide gaps. Their differences between two substrates under one metal beat predicting none, though for electrons only narrowly without the gaps of over 5 eV, but those between two metals on one substrate didn't: they were 0.44 eV off against 0.38, though 70% of those measured at 0.2 eV or more had the right sign. The works were compared with those of 62 pairs, mostly from liquid drops on ceramics or glass and then raised by 28% (the median by which the solid metals' calculated surface energies exceed their liquids' measured surface tensions), and were 0.76 J/m² too high on average, most of all on nitrides, SiC and diamond, and their differences were worse than predicting none (1.04 against 0.54 J/m²). The dipole is unchecked. Where two metals' barriers were calculated to differ by 0.65 eV or more, the measured difference was typically a third of that, so a ranking of metals is the calculation's, and may not hold in real contacts. The 25 electron barriers that were calculated at 0.6 eV or less, with 1.5 eV or more for holes, were 0.5 eV too low on average. About a fifth of the library was added after this comparison: most of its magnets, ordered alloys and semimetals, every crystal of over 24 atoms, and those with Pr, Nd or a noble gas. Eleven electron barriers with those metals, seven of them Cr's, were then 0.77 eV off, or 0.43 without Cr on BN, which was 2.2 eV too low. Three more were stopped unfinished.", "properties": {"electron barrier": {"bar": "missed, with an error in a change of substrate of 0.63 eV, against a bar of 0.40 and 1.31 for predicting no change", "least_change_taken_as_resolved": "0.65 eV"}, "hole barrier": {"bar": "missed, with an error in a change of substrate of 0.80 eV, against a bar of 0.40 and 1.71 for predicting no change", "least_change_taken_as_resolved": "0.8 eV"}}, "failed": {"a barrier's change between two metals on one substrate": "an error of 0.44 eV, against a bar of 0.40 and 0.38 for predicting no change", "work of separation": "an error in a change of 1.04 J/m², against a bar of 0.45 and 0.54 for predicting no change"}}, "known_limit": "Against measurements of liquid metals on crystals with a gap, this method's works of separation did worse than predicting no change. They are those of ideal, clean faces, and can be many times the measured ones, above all on diamond, SiC and nitrides.", "no_result": "In the learned potential PET-MAD the two crystals' atoms mix at once, so the search found no abrupt interface.", "run_times": ["r²SCAN+rVV10 potentials and edges of a bulk crystal in our DFT code (7 atoms): 6 s on 16 vCPUs (Intel Xeon).", "HSE06 band edges of a bulk crystal in our DFT code (7 atoms): 6 s on 16 vCPUs (AMD EPYC)."]}